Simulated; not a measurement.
{"series": "Wet etching by water, helped by H₃PO₄, with 3 further water molecules: Si(OH)₂R–OSiH₃", "what_changes": "the group R on the centre", "about": "These values are gathered from the members' own records, and the series may have further members that aren't given here. A pair of members is compared in the methods that have both. The methods disagree on it if two put it in opposite orders, each by more than any stated margin, and it's otherwise too close to tell if one is within that margin. Signs are counted likewise. A percentage is null where the mean size is within the margin. Agreement between methods doesn't show that they're right.", "quantities": [{"quantity": "the free-energy barrier at 25 °C, in kJ/mol, as the largest rise from the separate reactants, their complex or an intermediate", "methods_and_checks": ["Each cluster is a free molecule, whose name gives the bond that breaks after a dash, or as atoms 1 and 2 of its SMILES, and one step's rate isn't a film's etch rate. The functionals' values are def2-TZVPD single points by PySCF 2.15.1, in SMD water unless another continuum is named, on B3LYP-D4's structures, which a learned potential proposed, and with B3LYP-D4's vibrations. Any CCSD(T) is Psi4 1.11's DLPNO, with MP2's correction to the basis limit and ωB97M-V's solvation. The separate reactants are the cluster alone, and the etchant with its waters, each at 1 mol/L but for water, which is pure. Every method's barrier is along the path whose top is the lowest found by ωB97M-V, though it may start from a minimum beside that path, and every method's highest free energy is on that same path, which needn't be the lowest by the other methods. These calculations missed their check against measurements. ωB97M-V's barriers are 13 kJ/mol (17%) off on average for molecules in water, and order 49 of 53 clearly different pairs rightly, but its differences are about as far off as the measured ones are large. Against films' etch rates it's 27 kJ/mol (30%) off for Si, Ge and their compounds, and 44 (54%) too low for metals' oxides. It orders only 24 of 35 clear pairs of films rightly, and wrongly makes nitride faster than silica in dilute HF, and Ge slower than Si in H₂O₂.", "Water's own path also runs in such a bath, so a barrier above water's doesn't mean that this etchant slows the step."], "members": [{"member": "Si(CH₃)(OH)₂–OSiH₃", "note": "Associative. Its record lists a doubt.", "ωB97M-V": 94.3, "PBE0-D3(BJ)": 92.6, "r²SCAN-D4": 88.9, "LC-ωPBE-D3(BJ)": 91.1}, {"member": "Si(C₂H₅)(OH)₂–OSiH₃", "note": "Associative.", "ωB97M-V": 100.3, "PBE0-D3(BJ)": 95.1, "r²SCAN-D4": 87.2, "LC-ωPBE-D3(BJ)": 96.7, "ωB97M-V in C-PCM": 108.5}, {"member": "Si(C₃H₇)(OH)₂–OSiH₃", "note": "Associative.", "ωB97M-V": 92.6, "PBE0-D3(BJ)": 91.4, "r²SCAN-D4": 86.5, "LC-ωPBE-D3(BJ)": 90.0, "ωB97M-V in C-PCM": 93.7}, {"member": "Si(CH(CH₃)₂)(OH)₂–OSiH₃", "note": "Associative.", "ωB97M-V": 100.3, "PBE0-D3(BJ)": 98.0, "r²SCAN-D4": 92.4, "LC-ωPBE-D3(BJ)": 99.5, "ωB97M-V in C-PCM": 111.1}, {"member": "Si(C(CH₃)₃)(OH)₂–OSiH₃", "note": "Associative. Its record lists a doubt.", "ωB97M-V": 115.0, "PBE0-D3(BJ)": 118.4, "r²SCAN-D4": 115.6, "LC-ωPBE-D3(BJ)": 116.4, "ωB97M-V in C-PCM": 128.8}, {"member": "Si(CH=CH₂)(OH)₂–OSiH₃", "note": "Associative.", "ωB97M-V": 90.4, "PBE0-D3(BJ)": 81.3, "r²SCAN-D4": 72.7, "LC-ωPBE-D3(BJ)": 84.6, "ωB97M-V in C-PCM": 95.8}, {"member": "Si(C₆H₅)(OH)₂–OSiH₃", "note": "Associative.", "ωB97M-V": 87.7, "PBE0-D3(BJ)": 79.1, "r²SCAN-D4": 74.8, "LC-ωPBE-D3(BJ)": 80.5, "ωB97M-V in C-PCM": 91.8}, {"member": "Si(CF₃)(OH)₂–OSiH₃", "note": "Associative.", "ωB97M-V": 54.1, "PBE0-D3(BJ)": 53.4, "r²SCAN-D4": 44.6, "LC-ωPBE-D3(BJ)": 52.8}, {"member": "Si(CH₂CH₂CF₃)(OH)₂–OSiH₃", "note": "Associative.", "ωB97M-V": 99.0, "PBE0-D3(BJ)": 91.3, "r²SCAN-D4": 82.9, "LC-ωPBE-D3(BJ)": 94.7, "ωB97M-V in C-PCM": 103.9}, {"member": "Si(CH₂Cl)(OH)₂–OSiH₃", "note": "Associative.", "ωB97M-V": 90.8, "PBE0-D3(BJ)": 85.0, "r²SCAN-D4": 76.6, "LC-ωPBE-D3(BJ)": 88.2, "ωB97M-V in C-PCM": 95.0}, {"member": "Si(CH₂OH)(OH)₂–OSiH₃", "note": "Associative. Its record lists a doubt.", "ωB97M-V": 76.1, "PBE0-D3(BJ)": 68.6, "r²SCAN-D4": 64.4, "LC-ωPBE-D3(BJ)": 70.0, "ωB97M-V in C-PCM": 77.4}, {"member": "Si(CH₂NH₂)(OH)₂–OSiH₃", "note": "Associative.", "ωB97M-V": 50.4, "PBE0-D3(BJ)": 57.3, "r²SCAN-D4": 49.4, "LC-ωPBE-D3(BJ)": 48.0, "ωB97M-V in C-PCM": 51.9}, {"member": "Si((CH₂)₃NH₂)(OH)₂–OSiH₃", "note": "Associative.", "ωB97M-V": 65.6, "PBE0-D3(BJ)": 71.4, "r²SCAN-D4": 64.0, "LC-ωPBE-D3(BJ)": 64.5, "ωB97M-V in C-PCM": 68.6}, {"member": "Si(CH₂SiH₃)(OH)₂–OSiH₃", "note": "Associative.", "ωB97M-V": 95.1, "PBE0-D3(BJ)": 94.7, "r²SCAN-D4": 90.8, "LC-ωPBE-D3(BJ)": 92.8, "ωB97M-V in C-PCM": 103.4}]}, {"quantity": "the path's highest free energy above the separate reactants at 25 °C, in kJ/mol", "methods_and_checks": ["Each cluster is a free molecule, whose name gives the bond that breaks after a dash, or as atoms 1 and 2 of its SMILES, and one step's rate isn't a film's etch rate. The functionals' values are def2-TZVPD single points by PySCF 2.15.1, in SMD water unless another continuum is named, on B3LYP-D4's structures, which a learned potential proposed, and with B3LYP-D4's vibrations. Any CCSD(T) is Psi4 1.11's DLPNO, with MP2's correction to the basis limit and ωB97M-V's solvation. The separate reactants are the cluster alone, and the etchant with its waters, each at 1 mol/L but for water, which is pure. Every method's barrier is along the path whose top is the lowest found by ωB97M-V, though it may start from a minimum beside that path, and every method's highest free energy is on that same path, which needn't be the lowest by the other methods. These calculations missed their check against measurements. ωB97M-V's barriers are 13 kJ/mol (17%) off on average for molecules in water, and order 49 of 53 clearly different pairs rightly, but its differences are about as far off as the measured ones are large. Against films' etch rates it's 27 kJ/mol (30%) off for Si, Ge and their compounds, and 44 (54%) too low for metals' oxides. It orders only 24 of 35 clear pairs of films rightly, and wrongly makes nitride faster than silica in dilute HF, and Ge slower than Si in H₂O₂.", "Water's own path also runs in such a bath, so a barrier above water's doesn't mean that this etchant slows the step."], "members": [{"member": "Si(CH₃)(OH)₂–OSiH₃", "ωB97M-V": 94.3, "PBE0-D3(BJ)": 92.6, "r²SCAN-D4": 88.9, "LC-ωPBE-D3(BJ)": 91.1}, {"member": "Si(C₂H₅)(OH)₂–OSiH₃", "ωB97M-V": 100.3, "PBE0-D3(BJ)": 95.1, "r²SCAN-D4": 87.2, "LC-ωPBE-D3(BJ)": 96.7, "ωB97M-V in C-PCM": 108.5}, {"member": "Si(C₃H₇)(OH)₂–OSiH₃", "ωB97M-V": 92.6, "PBE0-D3(BJ)": 91.4, "r²SCAN-D4": 86.5, "LC-ωPBE-D3(BJ)": 90.0, "ωB97M-V in C-PCM": 93.7}, {"member": "Si(CH(CH₃)₂)(OH)₂–OSiH₃", "ωB97M-V": 100.3, "PBE0-D3(BJ)": 98.0, "r²SCAN-D4": 92.4, "LC-ωPBE-D3(BJ)": 99.5, "ωB97M-V in C-PCM": 111.1}, {"member": "Si(C(CH₃)₃)(OH)₂–OSiH₃", "ωB97M-V": 115.0, "PBE0-D3(BJ)": 118.4, "r²SCAN-D4": 115.6, "LC-ωPBE-D3(BJ)": 116.4, "ωB97M-V in C-PCM": 128.8}, {"member": "Si(CH=CH₂)(OH)₂–OSiH₃", "ωB97M-V": 90.4, "PBE0-D3(BJ)": 81.3, "r²SCAN-D4": 72.7, "LC-ωPBE-D3(BJ)": 84.6, "ωB97M-V in C-PCM": 95.8}, {"member": "Si(C₆H₅)(OH)₂–OSiH₃", "ωB97M-V": 87.7, "PBE0-D3(BJ)": 79.1, "r²SCAN-D4": 74.8, "LC-ωPBE-D3(BJ)": 80.5, "ωB97M-V in C-PCM": 91.8}, {"member": "Si(CF₃)(OH)₂–OSiH₃", "ωB97M-V": 54.1, "PBE0-D3(BJ)": 53.4, "r²SCAN-D4": 44.6, "LC-ωPBE-D3(BJ)": 52.8}, {"member": "Si(CH₂CH₂CF₃)(OH)₂–OSiH₃", "ωB97M-V": 99.0, "PBE0-D3(BJ)": 91.3, "r²SCAN-D4": 82.9, "LC-ωPBE-D3(BJ)": 94.7, "ωB97M-V in C-PCM": 103.9}, {"member": "Si(CH₂Cl)(OH)₂–OSiH₃", "ωB97M-V": 90.8, "PBE0-D3(BJ)": 85.0, "r²SCAN-D4": 76.6, "LC-ωPBE-D3(BJ)": 88.2, "ωB97M-V in C-PCM": 95.0}, {"member": "Si(CH₂OH)(OH)₂–OSiH₃", "ωB97M-V": 76.1, "PBE0-D3(BJ)": 66.0, "r²SCAN-D4": 59.4, "LC-ωPBE-D3(BJ)": 70.0, "ωB97M-V in C-PCM": 77.4}, {"member": "Si(CH₂NH₂)(OH)₂–OSiH₃", "ωB97M-V": 19.4, "PBE0-D3(BJ)": 16.3, "r²SCAN-D4": 8.2, "LC-ωPBE-D3(BJ)": 14.1, "ωB97M-V in C-PCM": 29.1}, {"member": "Si((CH₂)₃NH₂)(OH)₂–OSiH₃", "ωB97M-V": 39.3, "PBE0-D3(BJ)": 40.9, "r²SCAN-D4": 34.2, "LC-ωPBE-D3(BJ)": 36.7, "ωB97M-V in C-PCM": 41.9}, {"member": "Si(CH₂SiH₃)(OH)₂–OSiH₃", "ωB97M-V": 95.1, "PBE0-D3(BJ)": 94.7, "r²SCAN-D4": 90.8, "LC-ωPBE-D3(BJ)": 92.8, "ωB97M-V in C-PCM": 103.4}]}]}